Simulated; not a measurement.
{"title": "Ordered monolayers of R–OH (R = phenyl) on bare Ni(111)", "method": "Plane-wave PAW DFT in VASP 6.6.1, at 0 K with no vibrations. rev-vdW-DF2 relaxed the structures, and r²SCAN+rVV10, optB88-vdW and BEEF-vdW are single points on those. The three vdW-DFs use VASP's recommended PAW datasets at 500 eV, and r²SCAN+rVV10 harder ones at 600 eV. The single points have real-space projectors, a dipole correction and on a metal a finer mesh of k-points than the relaxations. Smearing is Gaussian, of 0.15 eV on a metal and otherwise 0.03, and energies are extrapolated to none. At each density, rigid molecules with extended chains were packed from random starts, the learned potential PET-MAD-S with D3 relaxed and varied the best of those, and DFT relaxed the lowest few. The free molecule is the lowest of up to four conformers, with its chain extended. Further searches started with a ring lying flat on the face, and at each density also with an upright molecule beside it. That one was free to leave the face. The face is a ferromagnet, with collinear spins.", "known_errors": "This kind of calculation missed our marks against measured monolayers, each of which was compared at its measured density, or else at the one with the lowest energy per molecule. For 33 layers the change of work function was off by 0.5 to 0.6 eV (69 to 87%, by the functional), mostly too negative, which is about as poor as guessing one value. Only 8 of those were measured from a clean face, and there rev-vdW-DF2 was off by 0.4 eV (56%). The tilts of 22 were off by 23° (109%), mostly too large. The thicknesses of 13 were off by 18%, and the densities of 18 by 19%, both mostly too small. The energies are unchecked. A second, harder search of 55 random layers found a packing over 0.1 eV lower for 3 of them, by up to 0.3 eV (16%). It moved their changes of work function, which depend strongly on the packing, by about 0.14 eV (12%) on average, and by up to 1.6 eV. Finer k-points moved 16 layers' energies by at most 0.02 eV (0.3% on average). The layer is a perfect crystal with at most three molecules in its cell, on a flat face. So small a cell can space the heads unevenly, which overstates a layer's crowding. A real layer has disordered chains, domains and pinholes, and may rebuild the face, as thiolates do on Cu, Ag and Au by binding adatoms. The search started from the stated form of the head, with acidic protons free to move, so another form may be lower. No barrier to forming the layer, or to its falling apart, was calculated. The energies leave out the entropy that a gas loses on binding, and any solvent, so they don't by themselves say which density forms. ", "face": {"name": "bare Ni(111)", "made": "The slab was cut from the bulk crystal, with 4 atomic layers. The lowest 2 are held at the bulk's places. It keeps the lattice constants of r²SCAN+rVV10, and was relaxed again in each layer's own cell."}, "molecule": {"formula": "C₆H₆O", "smiles": "Oc1ccccc1", "R": "phenyl"}, "equation": "R–OH → RO* + ½ H₂", "notation": "* marks what is on the face, and a negative energy is downhill from the clean face and the gas. A tilt is from the face's normal, and the thickness runs from the clean face's highest atom to each molecule's highest, both other than H, and is averaged over the cell's molecules. The change of work function is that of the vacuum level over the face, against that under the slab. The change of moment is the whole cell's spin less the clean slab's, and is uncertain by about 0.2 μB, a third of a thiolate's.", "layers": [{"molecules_per_nm²": 4.81, "area_per_molecule_Å²": 20.8, "molecules_in_the_cell": 2, "k_points": "4×10, and 3×7 in r²SCAN+rVV10", "energy_of_the_equation_per_molecule_eV": {"rev-vdW-DF2": -0.81, "r²SCAN+rVV10": -1.16, "optB88-vdW": -0.99, "BEEF-vdW": -0.37}, "energy_per_area_in_rev-vdW-DF2_eV_per_nm²": -3.9, "change_of_work_function_eV": {"rev-vdW-DF2": -1.43, "r²SCAN+rVV10": -1.17, "optB88-vdW": -1.37, "BEEF-vdW": -1.24}, "change_of_moment_per_molecule_μB": {"rev-vdW-DF2": 0.3, "r²SCAN+rVV10": -0.1, "optB88-vdW": 0.3, "BEEF-vdW": 0.2}, "work_function_of_the_clean_slab_eV": {"rev-vdW-DF2": 5.37, "r²SCAN+rVV10": 5.02, "optB88-vdW": 5.38, "BEEF-vdW": 5.28}, "tilt_of_each_tail_degrees": [11, 8], "thickness_Å": 5.5, "each_molecule's_bonds_to_the_face_Å": ["O–Ni 1.96, O–Ni 1.98, O–Ni 2.06", "O–Ni 1.95, O–Ni 1.98, O–Ni 2.05"], "packings_relaxed_with_the_potential": 63, "DFT's_other_packings_above_it_eV_per_molecule": [0.0, 0.01, 0.2]}, {"molecules_per_nm²": 3.85, "area_per_molecule_Å²": 26.0, "molecules_in_the_cell": 2, "k_points": "5×7, and 4×5 in r²SCAN+rVV10", "energy_of_the_equation_per_molecule_eV": {"rev-vdW-DF2": -1.19, "r²SCAN+rVV10": -1.48, "optB88-vdW": -1.2, "BEEF-vdW": -0.37}, "energy_per_area_in_rev-vdW-DF2_eV_per_nm²": -4.6, "change_of_work_function_eV": {"rev-vdW-DF2": -1.44, "r²SCAN+rVV10": -1.25, "optB88-vdW": -1.4, "BEEF-vdW": -1.24}, "change_of_moment_per_molecule_μB": {"rev-vdW-DF2": -0.6, "r²SCAN+rVV10": -0.7, "optB88-vdW": -0.6, "BEEF-vdW": -0.5}, "work_function_of_the_clean_slab_eV": {"rev-vdW-DF2": 5.36, "r²SCAN+rVV10": 5.01, "optB88-vdW": 5.38, "BEEF-vdW": 5.27}, "tilt_of_each_tail_degrees": [88, 7], "thickness_Å": 3.8, "each_molecule's_bonds_to_the_face_Å": ["O–Ni 1.96, C–Ni 2.03, C–Ni 2.05, C–Ni 2.05, C–Ni 2.08, C–Ni 2.14, C–Ni 2.20", "O–Ni 2.01, O–Ni 2.02, O–Ni 2.03"], "packings_relaxed_with_the_potential": 68, "DFT's_other_packings_above_it_eV_per_molecule": [0.05, 0.06, 0.12], "doubts": ["Some of these results are doubtful; see the notes after them."], "notes_on_the_results": {"doubts": ["A ring has leant over, and binds the metal through its own carbons, so its values are unlike an upright layer's, which in BEEF-vdW is often the lower."]}}, {"molecules_per_nm²": 3.21, "area_per_molecule_Å²": 31.2, "molecules_in_the_cell": 2, "k_points": "5×6, and 4×4 in r²SCAN+rVV10", "energy_of_the_equation_per_molecule_eV": {"rev-vdW-DF2": -1.26, "r²SCAN+rVV10": -1.52, "optB88-vdW": -1.27, "BEEF-vdW": -0.49}, "energy_per_area_in_rev-vdW-DF2_eV_per_nm²": -4.0, "change_of_work_function_eV": {"rev-vdW-DF2": -1.35, "r²SCAN+rVV10": -1.17, "optB88-vdW": -1.29, "BEEF-vdW": -1.15}, "change_of_moment_per_molecule_μB": {"rev-vdW-DF2": -0.6, "r²SCAN+rVV10": -0.8, "optB88-vdW": -0.6, "BEEF-vdW": -0.5}, "work_function_of_the_clean_slab_eV": {"rev-vdW-DF2": 5.37, "r²SCAN+rVV10": 5.03, "optB88-vdW": 5.38, "BEEF-vdW": 5.28}, "tilt_of_each_tail_degrees": [88, 12], "thickness_Å": 3.8, "each_molecule's_bonds_to_the_face_Å": ["O–Ni 1.96, C–Ni 2.03, C–Ni 2.04, C–Ni 2.08, C–Ni 2.08, C–Ni 2.09, C–Ni 2.17", "O–Ni 1.97, O–Ni 1.98, O–Ni 2.03"], "packings_relaxed_with_the_potential": 54, "doubts": ["Some of these results are doubtful; see the notes after them."], "notes_on_the_results": {"doubts": ["A ring has leant over, and binds the metal through its own carbons, so its values are unlike an upright layer's, which in BEEF-vdW is often the lower."]}}], "between_the_densities": {"molecules_per_nm²_with_the_lowest_energy_per_molecule": {"rev-vdW-DF2": 3.21, "r²SCAN+rVV10": 3.21, "optB88-vdW": 3.21, "BEEF-vdW": 3.21}, "one_density_is_within_0.05_eV_of_the_lowest_in_every_method": true, "energy_of_each_added_molecule_eV": {"from 3.21 to 3.85 per nm²": {"rev-vdW-DF2": -0.8, "r²SCAN+rVV10": -1.3, "optB88-vdW": -0.9, "BEEF-vdW": 0.3}, "from 3.85 to 4.81 per nm²": {"rev-vdW-DF2": 0.7, "r²SCAN+rVV10": 0.1, "optB88-vdW": -0.2, "BEEF-vdW": -0.4}}, "note": "An added molecule's energy is a small difference between two layers, which magnifies their errors several times."}, "structure_of_one_layer": {"molecules_per_nm²": 3.85, "cell_Å": [[-7.351, -4.244, 0.0], [1.225, -6.366, 0.0], [0.0, 0.0, 30.0]], "atoms_Å": ["Ni 0.00 -2.83 1.00 held", "Ni -6.13 -7.78 3.00 held", "Ni -4.89 -8.49 5.03", "Ni -4.91 -2.82 7.01", "Ni -1.23 -0.71 1.00 held", "Ni 0.00 -1.41 3.00 held", "Ni -6.13 -6.39 5.02", "Ni -4.93 -7.11 7.16", "Ni -6.13 -4.95 1.00 held", "Ni -4.90 -5.66 3.00 held", "Ni -3.70 -6.36 5.06", "Ni -2.47 -7.05 6.97", "Ni -6.13 -9.20 1.00 held", "Ni -6.13 -3.54 3.00 held", "Ni -4.90 -4.25 5.00", "Ni -3.69 -5.00 7.08", "Ni -3.68 -4.95 1.00 held", "Ni -2.45 -5.66 3.00 held", "Ni -1.22 -6.36 5.03", "Ni -1.25 -0.70 7.12", "Ni -4.90 -2.83 1.00 held", "Ni -3.68 -3.54 3.00 held", "Ni -2.45 -4.25 5.02", "Ni -1.21 -4.92 7.05", "Ni -4.90 -7.07 1.00 held", "Ni -3.68 -7.78 3.00 held", "Ni -3.67 -2.12 4.99", "Ni -2.46 -2.79 7.03", "Ni -2.45 -2.83 1.00 held", "Ni -1.23 -3.54 3.00 held", "Ni 0.01 -4.24 5.02", "Ni -6.08 -9.25 7.02", "Ni -2.45 -7.07 1.00 held", "Ni -2.45 -1.41 3.00 held", "Ni -1.23 -2.13 5.07", "Ni -0.03 -2.78 7.12", "Ni -1.23 -4.95 1.00 held", "Ni 0.00 -5.66 3.00 held", "Ni -7.36 -4.26 5.00", "Ni -6.11 -4.99 6.93", "O 0.13 -6.75 9.05", "C 0.36 -5.45 8.98", "C -0.77 -4.54 9.02", "C -0.50 -3.13 9.08", "C 0.84 -2.61 9.07", "C 1.97 -3.51 9.08", "C 1.71 -4.93 9.01", "H -1.69 -4.93 9.48", "H -1.28 -2.46 9.45", "H 0.97 -1.58 9.40", "H 2.90 -3.20 9.58", "H 2.48 -5.63 9.36", "O -3.68 -3.54 8.45", "C -3.74 -3.39 9.81", "C -4.00 -4.50 10.63", "C -4.08 -4.34 12.01", "C -3.89 -3.08 12.59", "C -3.61 -1.98 11.77", "C -3.53 -2.13 10.39", "H -4.13 -5.48 10.16", "H -4.29 -5.20 12.64", "H -3.96 -2.95 13.67", "H -3.44 -0.99 12.21", "H -3.28 -1.28 9.74"]}, "run_times": ["rev-vdW-DF2 relaxation of a molecule in VASP, with the learned potential PET-MAD-S choosing the steps (13 atoms): 161 s on 32 vCPUs (AMD EPYC).", "single points of a molecule in VASP, in rev-vdW-DF2, optB88-vdW, BEEF-vdW (13 atoms): 359 s on 32 vCPUs (AMD EPYC).", "single points of a molecule in VASP, in r²SCAN+rVV10 (13 atoms): 249 s on 32 vCPUs (AMD EPYC).", "rev-vdW-DF2 relaxation of a molecule in VASP, with the learned potential PET-MAD-S choosing the steps (2 atoms): 160 s on 8 vCPUs (AMD EPYC).", "single points of a molecule in VASP, in rev-vdW-DF2, optB88-vdW, BEEF-vdW (2 atoms): 206 s on 8 vCPUs (AMD EPYC).", "single points of a molecule in VASP, in r²SCAN+rVV10 (2 atoms): 183 s on 8 vCPUs (AMD EPYC).", "search over packings with the learned potential PET-MAD-S and D3, 7 runs (56 to 72 atoms): 175 to 408 s each on 32 vCPUs (AMD EPYC, Intel Xeon).", "rev-vdW-DF2 relaxation in VASP, with the learned potential PET-MAD-S choosing the steps, 9 runs (56 to 72 atoms): 3,305 to 9,995 s each on 32 vCPUs (AMD EPYC, Intel Xeon).", "rev-vdW-DF2 relaxation in VASP, with the learned potential PET-MAD-S choosing the steps, 13 runs (24 to 48 atoms): 1,133 to 17,922 s each on 16 vCPUs (AMD EPYC, Intel Xeon).", "single points in VASP, in rev-vdW-DF2, optB88-vdW, BEEF-vdW, with spin, 10 runs (32 to 72 atoms): 4,904 to 8,154 s each on 32 vCPUs (AMD EPYC, Intel Xeon).", "single points in VASP, in r²SCAN+rVV10, with spin, 6 runs (32 to 72 atoms): 7,702 to 17,815 s each on 32 vCPUs (AMD EPYC, Intel Xeon).", "search over packings with the learned potential PET-MAD-S and D3, 2 runs (36 atoms): 147 to 177 s each on 16 vCPUs (AMD EPYC, Intel Xeon)."]}